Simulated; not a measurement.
{"formula": "Sc3Au11", "space_group": "Immm", "property": "Bader charges", "method": {"name": "r²SCAN, with Bader's analysis of the density", "program": "our DFT code", "known_error": "In our tests on over 100 crystals, our DFT code's and VASP's mean charges of an element differed by 0.01 e in the median, and by about 0.3 e at most, in perchlorates, where our DFT code's match a calculation with all the electrons."}, "notes": ["Sites are numbered by element in the order of the structure's list, and are given only where an element's atoms differ by 0.05 e or more.", "A Bader charge is not an oxidation state: in a salt it's usually smaller, and in an alloy it also counts how the atoms share the space.", "Our own script averages the atoms' charges, and gives any maximum of the density on a bond between two like atoms of a non-metal or metalloid to those atoms.", "Electrons between the atoms, as in an electride, count as an atom's unless the density has a maximum there.", "The values leave out spin–orbit coupling."], "caution": "The crystal's structure or ground state is in some doubt; see the notes after the results.", "structure": {"cell": {"a": 3.54, "b": 11.767, "c": 12.763}, "sites": [["Sc", "2a", 0, 0, 0], ["Sc", "4i", 0, 0, 0.2936], ["Au", "2d", 0.5, 0, 0.5], ["Au", "4h", 0, 0.1841, 0.5], ["Au", "8l", 0, 0.313, 0.1699], ["Au", "8l", 0, 0.3808, 0.3735]], "relaxed_in": "r²SCAN", "starting_structure": "a guess, made by putting other elements into a known structure and scaling its cell"}, "values": {"mean_charges_e": {"Sc": 1.74, "Au": -0.47}, "charges_of_unlike_sites_e": {"Au1": -0.39, "Au2": -0.14, "Au3": -0.46, "Au4": -0.68}, "mean_basin_volumes_Å3": {"Sc": 10.9, "Au": 21.2}}, "ground_state": {"method": "r²SCAN", "program": "our DFT code", "energy_above_hull_meV_per_atom": 177, "magnetic_order": "none"}, "notes_on_the_results": {"notes": ["The remaining notes are on the crystal's structure and ground state.", "The crystal's relaxation moved far from the starting structure."]}, "run_times": {"this_property": ["Our DFT code, r²SCAN single point with Bader charges (14 atoms, 375 k-points): 26 s on 16 vCPUs (Intel Xeon)."]}}